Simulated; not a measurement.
{"formula": "Fr2LiInAs2", "space_group": "Ibam", "property": "Bader charges", "method": {"name": "r²SCAN+rVV10, with Bader's analysis of the density", "program": "our DFT code", "known_error": "In our tests on over 100 crystals, our DFT code's and VASP's mean charges of an element differed by 0.01 e in the median, and by about 0.3 e at most, in perchlorates, where our DFT code's match a calculation with all the electrons."}, "notes": ["A Bader charge is not an oxidation state: in a salt it's usually smaller, and in an alloy it also counts how the atoms share the space.", "Our own script averages the atoms' charges, and gives any maximum of the density on a bond between two like atoms of a non-metal or metalloid to those atoms.", "The values leave out spin–orbit coupling.", "The remaining notes are on the crystal's structure and ground state.", "Nearly all the compounds of Fr from which the hull is built are copies of like elements' compounds, so a missing competing phase is likelier than usual."], "caution": "The crystal's structure or ground state is in some doubt; see the notes after the results.", "structure": {"cell": {"a": 6.627, "b": 17.281, "c": 6.683}, "sites": [["Fr", "8j", 0.2334, 0.1753, 0], ["Li", "4a", 0, 0, 0.25], ["In", "4b", 0.5, 0, 0.25], ["As", "8j", 0.237, 0.4159, 0]], "relaxed_in": "r²SCAN+rVV10", "starting_structure": "a guess, made by putting other elements into another crystal's structure, with its cell estimated from like compounds, by learned potentials and a fit to DFT's volumes"}, "values": {"mean_charges_e": {"Fr": 0.68, "Li": 0.88, "In": 0.65, "As": -1.45}, "mean_basin_volumes_Å3": {"Fr": 42.4, "Li": 4.2, "In": 21.6, "As": 40.3}}, "ground_state": {"method": "r²SCAN+rVV10", "program": "our DFT code", "energy_above_hull_meV_per_atom": 0, "magnetic_order": "none"}, "notes_on_the_results": {"notes": ["The remaining notes are on the crystal's structure and ground state.", "At its size, the gap in r²SCAN+rVV10 is typically 20 to 40% too narrow, by our tests, and can be under half the real one."]}, "run_times": {"this_property": ["Our DFT code, r²SCAN+rVV10 single point with Bader charges (12 atoms, 120 k-points): 66 s on 4 vCPUs (Intel Xeon)."]}}